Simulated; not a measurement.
{"material": "Fd-3m Si(100) on Fm-3m HfO₂(110)", "family": "junctions of semiconductors and insulators", "design": {"substrate": "HfO2 Fm-3m", "film": "Si", "fit": 1}, "method": "One abrupt interface between two stoichiometric slabs in vacuum, at 0 K, with the film strained to the substrate. Indices are on the axes of each space group's standard setting. Each crystal was relaxed beforehand in r²SCAN+rVV10 in VASP. The learned potential PET-MAD ranked its faces and endings, and with D3 chose the arrangement, and but for magnetic metals and some other magnets set the film's thinning and inner displacements and each slab's far face, which DFT holds as they are. r²SCAN+rVV10 in our DFT code (PAW, 480 eV, dipole correction) relaxed up to 6 Å on each side of the interface, and the same atoms of each slab alone, for up to three pairs of endings. The values are those of the pair with the highest work of separation less the cost of its two cuts, which is the potential's less what the bare slabs gain in DFT. Band edges are those of the unstrained bulk crystals in HSE06, plus any spin–orbit shift from r²SCAN in VASP, lined up by the atoms' potentials in each slab's middle, and followed to the interface along any field there.", "check_against_measurements": {"summary": "The valence offsets were compared with published measurements on 103 pairs, whatever face was measured, and the conduction offsets on 40, many of them derived from measured gaps. They were 0.91 and 0.93 eV off (root mean square). Half of the valence offsets were within 0.38 eV, but 19 missed by over 1 eV, and the worst by 3.9 eV. Sorted afterwards, those with a face that is said to be made neutral by a partly filled plane, or with a warning of a field, did no better than predicting no change, and those with a gap of over 6 eV were about 1.2 eV off. The work and the dipole are unchecked. About a fifth of the library was added after this comparison: most of its magnets, ordered alloys and semimetals, every crystal of over 24 atoms, and those with Pr, Nd or a noble gas.", "properties": {"valence offset": {"bar": "missed, with a mean error in a change of 0.92 eV, against a bar of 0.35 and 1.76 for predicting no change", "least_change_taken_as_resolved": "0.95 eV"}, "conduction offset": {"bar": "missed, with a mean error in a change of 0.70 eV, against a bar of 0.35 and 1.42 for predicting no change", "least_change_taken_as_resolved": "0.95 eV"}}}, "known_limit": "Our DFT code often warns that a k-mesh, which is shifted off Γ, lacks the crystal's symmetry. For 107 bulk crystals with that warning, the HSE06 gaps were within 0.1 eV of VASP's. Its effect on the slabs is untested.", "warnings": ["Nothing tests how far the two crystals would react in time, or whether this interface could be grown. Other faces, endings or oxygen contents can give very different values."], "caution": "Some of these results are doubtful; see the notes after them.", "substrate": {"formula": "HfO2", "space_group": "Fm-3m", "lattice_lengths_A": [5.038, 5.038, 5.038], "face": "(110)", "cells_in_the_ending": 1, "outer_planes_before_relaxing": "HfO₂, HfO₂ at 1.8 Å", "on_the_relaxed_bare_face": "each element's outermost atom lies at a depth of 0.0 Å for O and 0.3 Å for Hf", "hse06_gap_eV": 5.43, "r2scan_rvv10_gap_without_spin_orbit_coupling_eV": 4.29, "spin_orbit_coupling_included": true, "bare_ionisation_energy_eV": 6.61, "bare_electron_affinity_eV": 1.18}, "film": {"formula": "Si", "space_group": "Fd-3m", "lattice_lengths_A": [5.431, 5.431, 5.431], "face": "(100)", "cells_in_the_ending": 1, "outer_planes_before_relaxing": "Si, Si at 1.4 Å, Si at 2.7 Å", "note": "The lattice lengths are the unstrained crystal's, and the bare levels the strained film's.", "hse06_gap_eV": 1.12, "r2scan_rvv10_gap_without_spin_orbit_coupling_eV": 0.72, "spin_orbit_coupling_included": false, "bare_ionisation_energy_eV": 5.28, "bare_electron_affinity_eV": 4.17}, "fit": "6 cells of Si(100) on 5 of HfO₂(110), with [01-3] along [1-11], in 89.7 Å² and 279 atoms; the film is strained by +3.7% and −2.2% in the plane and −0.5% along its normal", "values": {"valence_offset_eV": 3.46, "conduction_offset_eV": -0.86, "work_of_separation_J_per_m2": 1.7, "shortest_distance_across_A": 1.66, "interface_dipole_eV": 2.13, "alignment": "straddling (type I), with the lower conduction edge in Si and the higher valence edge in Si"}, "standard_errors": {}, "definitions": {"valence_offset_eV": "The film's valence edge less the substrate's.", "conduction_offset_eV": "The film's conduction edge less the substrate's.", "work_of_separation_J_per_m2": "The energy to part the interface into two relaxed slabs, with the film still strained.", "shortest_distance_across_A": "The shortest distance between an atom of the substrate and one of the film.", "interface_dipole_eV": "How far joining raises the film's levels against the substrate's, from where a common vacuum level puts them."}, "search": ["the learned potential PET-MAD, with D3's dispersion, relaxed 32 placings, and has a work of separation of 1.85 J/m² for this one", "HfO₂ ends, before relaxing and in one cell of its face, in HfO₂, HfO₂ at 1.8 Å", "Si ends, before relaxing and in one cell of its face, in Si, Si at 1.4 Å, Si at 2.7 Å", "the far face of Si, away from the interface, is capped with hydrogen, which the count of atoms includes"], "other_endings": [], "bonding": "shortest distance across 1.66 Å (Si–O, the film's atom first); contacts within 1.17 times their covalent radii and 0.7 Å of both atoms' shortest: Si–O 3.3 per nm² at 1.66–1.74 Å, Si–Hf 3.3 per nm² at 2.68–2.88 Å", "structure": {"cell_A": [[-7.125, 5.038, 0.0], [-3.562, -10.076, 0.0], [0.0, 0.0, 57.6]], "symbols": "Hf O O Hf O O Hf O O Hf O O Hf O O Hf O O Hf O O Hf O O Hf O O Hf O O Hf O O Hf O O Hf O O Hf O O Hf O O Hf O O Hf O O Hf O O Hf O O Hf O O Hf O O Hf O O Hf O O Hf O O Hf O O Hf O O Hf O O Hf O O Hf O O Hf O O Hf O O Hf O O Hf O O Hf O O Hf O O Hf O O Hf O O Hf O O Hf O O Hf O O Hf O O Hf O O Hf O O Hf O O Hf O O Hf O O Hf O O Hf O O Hf O O Hf O O Hf O O Hf O O Hf O O Hf O O Hf O O Si Si Si Si Si Si Si Si Si Si Si Si Si Si Si Si Si H H Si Si Si Si Si Si Si Si Si Si Si Si Si Si Si Si Si H H Si Si Si Si Si Si Si Si Si Si Si Si Si Si Si Si Si H H Si Si Si Si Si Si Si Si Si Si Si Si Si Si Si Si Si H H Si Si Si Si Si Si Si Si Si Si Si Si Si Si Si Si Si H H Si Si Si Si Si Si Si Si Si Si Si Si Si Si Si Si Si H H", "substrate_atoms": 165, "positions_from_the_learned_potential_A": [[-3.56, -5.04, 7.46], [-5.34, -3.83, 7.2], [-5.34, -1.21, 7.2], [-5.34, -2.52, 8.85], [-3.56, -1.27, 9.02], [-7.12, -3.78, 9.03], [-7.13, -5.04, 10.88], [-5.34, -3.78, 10.81], [-5.34, -1.25, 10.81], [-5.34, -2.52, 12.59], [-7.12, -1.26, 12.59], [-3.56, -3.78, 12.59], [-7.12, -5.04, 14.37], [-5.34, -3.78, 14.37], [-5.34, -1.26, 14.37], [-5.34, -2.52, 16.15], [-7.12, -1.26, 16.15], [-7.12, -3.78, 16.15], [-7.12, -5.04, 17.93], [-5.34, -3.78, 17.93], [-5.34, -1.26, 17.93], [-5.34, -2.52, 19.72], [-7.12, -1.26, 19.72], [-7.12, -3.78, 19.72], [-7.15, -5.07, 21.45], [-5.4, -3.85, 21.6], [-5.3, -1.35, 21.48], [-5.39, -2.63, 23.28], [-6.92, -1.15, 23.41], [-7.34, -3.67, 23.37], [-7.2, -4.99, 25.05], [-5.32, -3.99, 24.92], [-6.16, -1.29, 26.22], [-3.56, -0.0, 7.46], [-5.34, 1.21, 7.2], [-8.91, -6.25, 7.2], [-5.34, 2.52, 8.85], [-7.12, -6.31, 9.02], [-7.12, 1.26, 9.03], [-7.13, 0.0, 10.88], [-5.34, 1.26, 10.81], [-8.91, -6.29, 10.81], [-5.34, 2.52, 12.59], [-7.12, 3.78, 12.59], [-3.56, 1.26, 12.59], [-7.12, 0.0, 14.37], [-5.34, 1.26, 14.37], [-5.34, 3.78, 14.37], [-5.34, 2.52, 16.15], [-7.12, 3.78, 16.15], [-7.12, 1.26, 16.15], [-7.12, 0.0, 17.93], [-5.34, 1.26, 17.93], [-5.34, 3.78, 17.93], [-5.34, 2.52, 19.72], [-7.12, 3.78, 19.72], [-7.12, 1.26, 19.72], [-7.09, 0.04, 21.47], [-5.4, 1.2, 21.5], [-5.25, 3.69, 21.57], [-5.36, 2.53, 23.42], [-7.15, 3.85, 23.17], [-7.13, 1.37, 23.33], [-7.17, 0.09, 25.11], [-5.28, 1.1, 25.03], [-9.01, -6.1, 24.94], [-7.12, -0.0, 7.46], [-1.78, -3.83, 7.2], [-1.78, -1.21, 7.2], [-1.78, -2.52, 8.85], [-7.12, 3.76, 9.02], [-3.56, -3.78, 9.03], [-3.56, -5.04, 10.88], [-1.78, -3.78, 10.81], [-1.78, -1.25, 10.81], [-1.78, -2.52, 12.59], [-3.56, -1.26, 12.59], [-7.12, 1.26, 12.59], [-3.56, -5.04, 14.37], [-1.78, -3.78, 14.37], [-1.78, -1.26, 14.37], [-1.78, -2.52, 16.15], [-3.56, -1.26, 16.15], [-3.56, -3.78, 16.15], [-3.56, -5.04, 17.93], [-1.78, -3.78, 17.93], [-1.78, -1.26, 17.93], [-1.78, -2.52, 19.72], [-3.56, -1.26, 19.72], [-3.56, -3.78, 19.72], [-3.56, -5.01, 21.46], [-1.73, -3.86, 21.46], [-1.96, -1.33, 21.58], [-1.73, -2.46, 23.35], [-3.89, -1.16, 23.58], [-3.49, -3.63, 23.17], [-3.38, -4.84, 24.94], [-1.78, -3.71, 25.09], [-1.75, -1.12, 24.97], [-7.12, 5.03, 7.46], [-1.78, 1.21, 7.2], [-5.34, -6.25, 7.2], [-5.34, -7.56, 8.85], [-3.56, -6.31, 9.02], [-3.56, 1.26, 9.03], [-3.56, 0.0, 10.88], [-5.34, -8.81, 10.81], [-5.34, -6.29, 10.81], [-5.34, -7.56, 12.59], [-7.12, -6.3, 12.59], [-3.56, -8.82, 12.59], [-3.56, 0.0, 14.37], [-1.78, 1.26, 14.37], [-5.34, -6.3, 14.37], [-5.34, -7.56, 16.15], [-7.12, -6.3, 16.15], [-3.56, 1.26, 16.15], [-3.56, 0.0, 17.93], [-1.78, 1.26, 17.93], [-5.34, -6.3, 17.93], [-5.34, -7.56, 19.72], [-7.12, -6.3, 19.72], [-3.56, 1.26, 19.72], [-3.63, -0.04, 21.47], [-5.22, -8.89, 21.57], [-5.34, -6.34, 21.43], [-5.32, -7.61, 23.17], [-6.9, -6.21, 23.41], [-3.58, 1.37, 23.16], [-3.4, 0.19, 24.98], [-5.35, -8.63, 24.97], [-6.36, -6.31, 26.23], [-7.12, -5.04, 7.46], [-8.91, -3.83, 7.2], [-8.91, -1.21, 7.2], [-8.9, -2.52, 8.85], [-7.12, -1.27, 9.02], [-3.56, -8.81, 9.03], [-0.0, 0.0, 10.88], [-8.91, -3.78, 10.81], [-8.91, -1.25, 10.81], [-8.91, -2.52, 12.59], [-3.56, -6.3, 12.59], [-7.12, -3.78, 12.59], [-3.56, -10.08, 14.37], [-8.91, -3.78, 14.37], [-8.91, -1.26, 14.37], [-8.91, -2.52, 16.15], [-3.56, -6.3, 16.15], [-3.56, -8.82, 16.15], [0.0, 0.0, 17.93], [-8.91, -3.78, 17.93], [-8.91, -1.26, 17.93], [-8.91, -2.52, 19.72], [-3.56, -6.3, 19.72], [-3.56, -8.82, 19.72], [-10.59, -5.05, 21.43], [-8.91, -3.86, 21.42], [-8.94, -1.3, 21.63], [-8.88, -2.33, 23.36], [-3.79, -6.17, 23.42], [-3.32, -8.71, 23.45], [-0.1, 0.02, 24.95], [-8.55, -3.71, 25.96], [-8.92, -1.18, 25.0], [-3.04, -4.52, 49.02], [-8.24, 1.07, 47.76], [-7.36, -0.61, 46.39], [-9.15, -1.43, 45.06], [-2.92, -4.79, 43.69], [-8.26, 1.09, 42.37], [-7.37, -0.59, 40.99], [-9.15, -1.43, 39.67], [-2.92, -4.79, 38.29], [-8.26, 1.09, 36.96], [-7.37, -0.59, 35.59], [-9.15, -1.43, 34.26], [-2.92, -4.79, 32.89], [-8.3, 1.1, 31.49], [-7.41, -0.56, 30.06], [-9.24, -1.48, 28.76], [-3.64, -5.1, 27.65], [-3.66, -3.19, 49.22], [-2.83, -5.01, 50.4], [-1.26, 0.52, 49.02], [-10.02, -3.97, 47.76], [-9.14, -5.65, 46.39], [-7.37, 3.61, 45.06], [-1.13, 0.25, 43.69], [-10.04, -3.95, 42.37], [-9.15, -5.63, 40.99], [-7.37, 3.61, 39.67], [-1.13, 0.25, 38.29], [-10.04, -3.95, 36.96], [-9.15, -5.63, 35.59], [-7.37, 3.61, 34.26], [-1.13, 0.25, 32.89], [-10.01, -4.0, 31.6], [-9.1, -5.73, 30.27], [-7.29, 3.53, 28.92], [-3.99, -9.64, 27.67], [-5.44, -8.23, 49.22], [-1.05, 0.02, 50.4], [-6.6, -6.2, 49.02], [-4.68, -5.65, 47.76], [-3.79, -7.33, 46.39], [-5.59, -8.15, 45.06], [-6.48, -6.47, 43.69], [-4.7, -5.63, 42.37], [-3.81, -7.31, 40.99], [-5.59, -8.15, 39.67], [-6.48, -6.47, 38.29], [-4.7, -5.63, 36.96], [-3.81, -7.31, 35.59], [-5.59, -8.15, 34.26], [-6.48, -6.47, 32.89], [-4.71, -5.57, 31.55], [-3.75, -7.31, 30.28], [-5.42, -8.2, 28.89], [-5.79, -6.18, 27.77], [-7.22, -4.87, 49.22], [-6.39, -6.69, 50.4], [-8.38, -2.84, 49.02], [-6.46, -2.29, 47.76], [-5.58, -3.97, 46.39], [-7.37, -4.79, 45.06], [-8.26, -3.11, 43.69], [-6.48, -2.27, 42.37], [-5.59, -3.95, 40.99], [-7.37, -4.79, 39.67], [-8.26, -3.11, 38.29], [-6.48, -2.27, 36.96], [-5.59, -3.95, 35.59], [-7.37, -4.79, 34.26], [-8.26, -3.11, 32.89], [-6.53, -2.18, 31.56], [-5.63, -3.82, 30.2], [-7.37, -4.81, 28.94], [-8.93, -3.56, 27.59], [-9.0, -1.51, 49.22], [-8.17, -3.33, 50.4], [-4.82, -1.16, 49.02], [-2.9, -0.61, 47.76], [-2.01, -2.29, 46.39], [-3.81, -3.11, 45.06], [-4.7, -1.43, 43.69], [-2.91, -0.59, 42.37], [-2.02, -2.27, 40.99], [-3.81, -3.11, 39.67], [-4.7, -1.43, 38.29], [-2.91, -0.59, 36.96], [-2.02, -2.27, 35.59], [-3.81, -3.11, 34.26], [-4.7, -1.43, 32.89], [-2.9, -0.62, 31.55], [-2.11, -2.29, 30.06], [-4.0, -3.0, 28.66], [-4.75, -1.16, 27.14], [-5.44, 0.17, 49.22], [-4.61, -1.66, 50.4], [-6.6, 2.19, 49.02], [-4.68, 2.75, 47.76], [-3.79, 1.07, 46.39], [-5.59, 0.25, 45.06], [-6.48, 1.93, 43.69], [-4.7, 2.77, 42.37], [-3.81, 1.09, 40.99], [-5.59, 0.25, 39.67], [-6.48, 1.93, 38.29], [-4.7, 2.77, 36.96], [-3.81, 1.09, 35.59], [-5.59, 0.25, 34.26], [-6.48, 1.93, 32.89], [-4.64, 2.7, 31.6], [-3.71, 1.08, 30.18], [-5.48, 0.28, 28.86], [-6.9, 1.6, 27.66], [-7.22, 3.53, 49.22], [-6.39, 1.7, 50.4]], "relaxed_positions_A": [[-3.56, -5.04, 7.46], [-5.34, -3.83, 7.2], [-5.34, -1.21, 7.2], [-5.34, -2.52, 8.85], [-3.56, -1.27, 9.02], [-7.12, -3.78, 9.03], [-7.13, -5.04, 10.88], [-5.34, -3.78, 10.81], [-5.34, -1.25, 10.81], [-5.34, -2.52, 12.59], [-7.12, -1.26, 12.59], [-3.56, -3.78, 12.59], [-7.12, -5.04, 14.37], [-5.34, -3.78, 14.37], [-5.34, -1.26, 14.37], [-5.34, -2.52, 16.15], [-7.12, -1.26, 16.15], [-7.12, -3.78, 16.15], [-7.12, -5.04, 17.93], [-5.34, -3.78, 17.93], [-5.34, -1.26, 17.93], [-5.34, -2.52, 19.72], [-7.12, -1.26, 19.72], [-7.12, -3.78, 19.72], [-7.16, -5.08, 21.49], [-5.4, -3.89, 21.6], [-5.3, -1.39, 21.47], [-5.4, -2.63, 23.28], [-6.92, -1.14, 23.4], [-7.35, -3.66, 23.32], [-7.21, -4.98, 25.05], [-5.34, -3.95, 24.9], [-6.16, -1.3, 26.17], [-3.56, -0.0, 7.46], [-5.34, 1.21, 7.2], [-8.91, -6.25, 7.2], [-5.34, 2.52, 8.85], [-7.12, -6.31, 9.02], [-7.12, 1.26, 9.03], [-7.13, 0.0, 10.88], [-5.34, 1.26, 10.81], [-8.91, -6.29, 10.81], [-5.34, 2.52, 12.59], [-7.12, 3.78, 12.59], [-3.56, 1.26, 12.59], [-7.12, 0.0, 14.37], [-5.34, 1.26, 14.37], [-5.34, 3.78, 14.37], [-5.34, 2.52, 16.15], [-7.12, 3.78, 16.15], [-7.12, 1.26, 16.15], [-7.12, 0.0, 17.93], [-5.34, 1.26, 17.93], [-5.34, 3.78, 17.93], [-5.34, 2.52, 19.72], [-7.12, 3.78, 19.72], [-7.12, 1.26, 19.72], [-7.1, 0.01, 21.52], [-5.4, 1.13, 21.49], [-5.25, 3.63, 21.58], [-5.38, 2.52, 23.44], [-7.15, 3.87, 23.17], [-7.17, 1.39, 23.32], [-7.17, 0.15, 25.17], [-5.28, 1.09, 25.01], [-8.99, -6.13, 24.93], [-7.12, -0.0, 7.46], [-1.78, -3.83, 7.2], [-1.78, -1.21, 7.2], [-1.78, -2.52, 8.85], [-7.12, 3.76, 9.02], [-3.56, -3.78, 9.03], [-3.56, -5.04, 10.88], [-1.78, -3.78, 10.81], [-1.78, -1.25, 10.81], [-1.78, -2.52, 12.59], [-3.56, -1.26, 12.59], [-7.12, 1.26, 12.59], [-3.56, -5.04, 14.37], [-1.78, -3.78, 14.37], [-1.78, -1.26, 14.37], [-1.78, -2.52, 16.15], [-3.56, -1.26, 16.15], [-3.56, -3.78, 16.15], [-3.56, -5.04, 17.93], [-1.78, -3.78, 17.93], [-1.78, -1.26, 17.93], [-1.78, -2.52, 19.72], [-3.56, -1.26, 19.72], [-3.56, -3.78, 19.72], [-3.55, -5.02, 21.5], [-1.74, -3.95, 21.41], [-1.96, -1.39, 21.56], [-1.75, -2.41, 23.42], [-3.86, -1.12, 23.54], [-3.48, -3.58, 23.14], [-3.39, -4.8, 24.98], [-1.81, -3.65, 25.11], [-1.73, -1.07, 24.97], [-7.12, 5.03, 7.46], [-1.78, 1.21, 7.2], [-5.34, -6.25, 7.2], [-5.34, -7.56, 8.85], [-3.56, -6.31, 9.02], [-3.56, 1.26, 9.03], [-3.56, 0.0, 10.88], [-5.34, -8.81, 10.81], [-5.34, -6.29, 10.81], [-5.34, -7.56, 12.59], [-7.12, -6.3, 12.59], [-3.56, -8.82, 12.59], [-3.56, 0.0, 14.37], [-1.78, 1.26, 14.37], [-5.34, -6.3, 14.37], [-5.34, -7.56, 16.15], [-7.12, -6.3, 16.15], [-3.56, 1.26, 16.15], [-3.56, 0.0, 17.93], [-1.78, 1.26, 17.93], [-5.34, -6.3, 17.93], [-5.34, -7.56, 19.72], [-7.12, -6.3, 19.72], [-3.56, 1.26, 19.72], [-3.63, -0.05, 21.51], [-5.24, -8.93, 21.56], [-5.33, -6.38, 21.42], [-5.31, -7.6, 23.17], [-6.87, -6.16, 23.4], [-3.58, 1.41, 23.14], [-3.38, 0.2, 25.0], [-5.31, -8.62, 24.93], [-6.28, -6.32, 26.11], [-7.12, -5.04, 7.46], [-8.91, -3.83, 7.2], [-8.91, -1.21, 7.2], [-8.9, -2.52, 8.85], [-7.12, -1.27, 9.02], [-3.56, -8.81, 9.03], [-0.0, 0.0, 10.88], [-8.91, -3.78, 10.81], [-8.91, -1.25, 10.81], [-8.91, -2.52, 12.59], [-3.56, -6.3, 12.59], [-7.12, -3.78, 12.59], [-3.56, -10.08, 14.37], [-8.91, -3.78, 14.37], [-8.91, -1.26, 14.37], [-8.91, -2.52, 16.15], [-3.56, -6.3, 16.15], [-3.56, -8.82, 16.15], [0.0, 0.0, 17.93], [-8.91, -3.78, 17.93], [-8.91, -1.26, 17.93], [-8.91, -2.52, 19.72], [-3.56, -6.3, 19.72], [-3.56, -8.82, 19.72], [-10.59, -5.05, 21.46], [-8.9, -3.95, 21.34], [-8.95, -1.39, 21.66], [-8.88, -2.31, 23.47], [-3.79, -6.14, 23.43], [-3.32, -8.69, 23.35], [-0.06, 0.08, 24.96], [-8.76, -3.69, 25.75], [-8.91, -1.1, 25.04], [-3.02, -4.49, 48.93], [-8.23, 1.1, 47.67], [-7.34, -0.58, 46.3], [-9.14, -1.4, 44.97], [-2.9, -4.76, 43.6], [-8.24, 1.12, 42.28], [-7.35, -0.56, 40.9], [-9.14, -1.4, 39.58], [-2.9, -4.76, 38.2], [-8.24, 1.12, 36.87], [-7.35, -0.56, 35.5], [-9.14, -1.4, 34.17], [-2.9, -4.76, 32.8], [-8.28, 1.12, 31.41], [-7.42, -0.55, 29.98], [-9.24, -1.47, 28.68], [-3.67, -5.09, 27.63], [-3.64, -3.16, 49.13], [-2.81, -4.98, 50.31], [-1.24, 0.54, 48.93], [-10.01, -3.94, 47.67], [-9.12, -5.62, 46.3], [-7.35, 3.64, 44.97], [-1.12, 0.28, 43.6], [-10.03, -3.92, 42.28], [-9.14, -5.6, 40.9], [-7.35, 3.64, 39.58], [-1.12, 0.28, 38.2], [-10.03, -3.92, 36.87], [-9.14, -5.6, 35.5], [-7.35, 3.64, 34.17], [-1.12, 0.28, 32.8], [-10.0, -3.98, 31.51], [-9.08, -5.7, 30.17], [-7.29, 3.54, 28.86], [-4.02, -9.64, 27.62], [-5.42, -8.2, 49.13], [-1.03, 0.05, 50.31], [-6.59, -6.17, 48.93], [-4.67, -5.62, 47.67], [-3.78, -7.3, 46.3], [-5.57, -8.12, 44.97], [-6.46, -6.44, 43.6], [-4.68, -5.6, 42.28], [-3.79, -7.28, 40.9], [-5.57, -8.12, 39.58], [-6.46, -6.44, 38.2], [-4.68, -5.6, 36.87], [-3.79, -7.28, 35.5], [-5.57, -8.12, 34.17], [-6.46, -6.44, 32.8], [-4.7, -5.55, 31.46], [-3.75, -7.3, 30.21], [-5.42, -8.19, 28.83], [-5.8, -6.19, 27.69], [-7.21, -4.84, 49.13], [-6.38, -6.66, 50.31], [-8.37, -2.81, 48.93], [-6.45, -2.26, 47.67], [-5.56, -3.94, 46.3], [-7.35, -4.76, 44.97], [-8.25, -3.08, 43.6], [-6.46, -2.24, 42.28], [-5.57, -3.92, 40.9], [-7.35, -4.76, 39.58], [-8.25, -3.08, 38.2], [-6.46, -2.24, 36.87], [-5.57, -3.92, 35.5], [-7.35, -4.76, 34.17], [-8.25, -3.08, 32.8], [-6.51, -2.17, 31.47], [-5.65, -3.81, 30.09], [-7.39, -4.78, 28.78], [-8.99, -3.52, 27.47], [-8.99, -1.48, 49.13], [-8.16, -3.3, 50.31], [-4.8, -1.13, 48.93], [-2.89, -0.58, 47.67], [-2.0, -2.26, 46.3], [-3.79, -3.08, 44.97], [-4.68, -1.4, 43.6], [-2.9, -0.56, 42.28], [-2.01, -2.24, 40.9], [-3.79, -3.08, 39.58], [-4.68, -1.4, 38.2], [-2.9, -0.56, 36.87], [-2.01, -2.24, 35.5], [-3.79, -3.08, 34.17], [-4.68, -1.4, 32.8], [-2.89, -0.6, 31.47], [-2.13, -2.27, 30.0], [-4.0, -2.98, 28.6], [-4.73, -1.18, 27.08], [-5.42, 0.2, 49.13], [-4.59, -1.63, 50.31], [-6.59, 2.22, 48.93], [-4.67, 2.78, 47.67], [-3.78, 1.1, 46.3], [-5.57, 0.28, 44.97], [-6.46, 1.96, 43.6], [-4.68, 2.8, 42.28], [-3.79, 1.12, 40.9], [-5.57, 0.28, 39.58], [-6.46, 1.96, 38.2], [-4.68, 2.8, 36.87], [-3.79, 1.12, 35.5], [-5.57, 0.28, 34.17], [-6.46, 1.96, 32.8], [-4.63, 2.74, 31.53], [-3.7, 1.11, 30.13], [-5.42, 0.28, 28.79], [-6.86, 1.61, 27.63], [-7.21, 3.56, 49.13], [-6.38, 1.73, 50.31]], "largest_force_eV_per_A": 0.064}, "notes_on_the_results": {"warnings": ["The joined cell has rearranged, moving an atom of O in HfO₂ by 1.4 Å, and another search could end elsewhere.", "The crystals have begun to react or mix, and the values include that. These atoms have lost at least half of their shortest bonds to their own crystal, and are bonded to the other: 2 O of HfO₂ (from Hf to Si).", "Alone, the slab of Si has rearranged, moving an atom of Si by 1.2 Å. Its bare levels are that slab's, and the work is measured against it."]}, "run_times": ["structure search with the learned potential PET-MAD and D3 (279 atoms): 976 s on 16 vCPUs (AMD EPYC).", "r²SCAN+rVV10 potentials and edges of a bulk crystal in our DFT code, 2 runs (2 to 3 atoms): 5 to 7 s each on 16 vCPUs (Intel Xeon).", "HSE06 band edges of a bulk crystal in our DFT code, 2 runs (2 to 3 atoms): 6 to 8 s each on 16 vCPUs (Intel Xeon).", "r²SCAN+rVV10 relaxation of a slab in our DFT code, 3 runs (114 to 279 atoms): 191 to 1,826 s each on 16 vCPUs (AMD EPYC).", "r²SCAN+rVV10 single point of a slab in our DFT code, 3 runs (114 to 279 atoms): 51 to 491 s each on 16 vCPUs (AMD EPYC)."]}